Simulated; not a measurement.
{"solid": "Al4C3", "about": "A crystal that was tested as a rival to conductors in their atomic layer deposition. It may be unstable, or no solid at these temperatures. It was relaxed from a database's structure, with no shaking. No other forms were searched, so this needn't be the lowest or the usual one.", "method": "Plane-wave PAW DFT, with no Hubbard U or spin–orbit coupling. rev-vdW-DF2 made the structures, and the other functionals are single points on those. Each energy had a search for lower electronic states, and is extrapolated to no smearing. optB88-vdW is close kin to rev-vdW-DF2, so their agreement shows little, and RPBE has no dispersion, which leaves layered and molecular crystals strained or unbound. Every functional's thermal terms come from rev-vdW-DF2's harmonic phonons (by phonopy), at a fixed volume, with no electronic, magnetic or configurational entropy. Melting, sublimation and other changes of phase are ignored.", "lab_check": "This sort of solid hasn't been checked against measurements here.", "formation_in_eV_an_atom": {"from": "solid Al and graphite", "static_energy": {"rev-vdW-DF2": -0.177, "r²SCAN+rVV10": -0.227, "optB88-vdW": -0.25, "RPBE": -0.08}, "agreement_on_that": "The methods agree on the sign, and range over 0.17 eV an atom, or 93% of their mean.", "enthalpy_at_298_K": {"rev-vdW-DF2": -0.192, "r²SCAN+rVV10": -0.242, "optB88-vdW": -0.266, "RPBE": -0.095}, "free_energy_at_200_°C": {"rev-vdW-DF2": -0.166, "r²SCAN+rVV10": -0.216, "optB88-vdW": -0.24, "RPBE": -0.069}, "free_energy_at_300_°C": {"rev-vdW-DF2": -0.161, "r²SCAN+rVV10": -0.211, "optB88-vdW": -0.235, "RPBE": -0.064}, "free_energy_at_400_°C": {"rev-vdW-DF2": -0.156, "r²SCAN+rVV10": -0.206, "optB88-vdW": -0.23, "RPBE": -0.059}}, "in_rev-vdW-DF2": {"space_group": "R-3m (166)", "volume_in_Å³_an_atom": 11.57, "shortest_distances_in_Å": {"Al–Al": 2.671, "Al–C": 1.924, "C–C": 3.17}, "structure": {"cell": {"a_Å": 3.345, "b_Å": 3.345, "c_Å": 8.58, "alpha": 90.0, "beta": 101.24, "gamma": 120.0}, "fractional_positions": "Al 0.2597 0.1299 0.3896; Al 0.7403 0.8701 0.6104; Al 0.5870 0.2935 0.8806; Al 0.4130 0.7065 0.1194; C 0.4336 0.2168 0.6504; C 0.5664 0.7832 0.3496; C 0.0000 0.0000 0.0000"}, "phonons": {"atoms_in_the_supercell": 49, "highest_in_cm⁻¹_with_no_LO–TO_splitting": 847, "zero_point_energy_in_eV_an_atom": 0.085, "entropy_at_298_K_in_J/K_a_mole_of_formula_units": 91.9}}, "Kohn–Sham_gap_in_eV_on_the_k-mesh,_which_can_miss_the_band_edges_or_a_crossing": {"rev-vdW-DF2": 1.39, "r²SCAN+rVV10": 1.68, "optB88-vdW": 1.51, "RPBE": 1.33}, "run_times": ["rev-vdW-DF2 relaxation of a crystal (7 atoms): 9 s on 16 vCPUs (AMD EPYC).", "rev-vdW-DF2 single point, with a search for lower electronic states (7 atoms): 13 s on 16 vCPUs (AMD EPYC).", "r²SCAN+rVV10 single point, with a search for lower electronic states (7 atoms): 15 s on 16 vCPUs (AMD EPYC).", "optB88-vdW single point, with a search for lower electronic states (7 atoms): 14 s on 16 vCPUs (AMD EPYC).", "RPBE single point, with a search for lower electronic states (7 atoms): 10 s on 16 vCPUs (AMD EPYC).", "rev-vdW-DF2 forces for phonopy's finite displacements, in the DFT code (49 atoms): 107 s on 16 vCPUs (AMD EPYC)."]}